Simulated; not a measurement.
{"formula": "FrRbAg2Te2", "space_group": "P-3m1", "property": "Bader charges", "method": {"name": "r²SCAN+rVV10, with Bader's analysis of the density", "program": "our DFT code", "known_error": "In our tests on over 100 crystals, our DFT code's and VASP's mean charges of an element differed by 0.01 e in the median, and by about 0.3 e at most, in perchlorates, where our DFT code's match a calculation with all the electrons."}, "notes": ["A Bader charge is not an oxidation state: in a salt it's usually smaller, and in an alloy it also counts how the atoms share the space.", "Our own script averages the atoms' charges, and gives any maximum of the density on a bond between two like atoms of a non-metal or metalloid to those atoms.", "The values leave out spin–orbit coupling.", "The remaining notes are on the crystal's structure and ground state.", "Nearly all the compounds of Fr from which the hull is built are copies of like elements' compounds, so a missing competing phase is likelier than usual.", "r²SCAN+rVV10 puts Cu's and Ag's filled d levels too high, so such a compound's gap is typically 0.6 to 1.1 eV too narrow, and can close.", "With spin–orbit coupling a gap in r²SCAN+rVV10 is usually too narrow, so it needn't be nearer the real one than the gap without."], "structure": {"cell": {"a": 4.807, "c": 10.685}, "sites": [["Fr", "1a", 0, 0, 0], ["Rb", "1b", 0, 0, 0.5], ["Ag", "2d", "1/3", "2/3", 0.266], ["Te", "2d", "1/3", "2/3", 0.7343]], "relaxed_in": "r²SCAN+rVV10", "starting_structure": "a guess, made by putting other elements into another crystal's structure, with its cell estimated from like compounds, by learned potentials and a fit to DFT's volumes"}, "values": {"mean_charges_e": {"Fr": 0.75, "Rb": 0.77, "Ag": 0.01, "Te": -0.77}, "mean_basin_volumes_Å3": {"Fr": 43.5, "Rb": 28.1, "Ag": 27.7, "Te": 43.3}}, "ground_state": {"method": "r²SCAN+rVV10", "program": "our DFT code", "energy_above_hull_meV_per_atom": 0, "magnetic_order": "none"}, "run_times": {"this_property": ["Our DFT code, r²SCAN+rVV10 single point with Bader charges (6 atoms, 243 k-points): 26 s on 4 vCPUs (Intel Xeon)."]}}